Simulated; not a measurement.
{"formula": "RaLaAgTe3", "space_group": "Cmcm", "property": "Bader charges", "method": {"name": "r²SCAN+rVV10, with Bader's analysis of the density", "program": "our DFT code", "known_error": "In our tests on over 100 crystals, our DFT code's and VASP's mean charges of an element differed by 0.01 e in the median, and by about 0.3 e at most, in perchlorates, where our DFT code's match a calculation with all the electrons."}, "notes": ["Sites are numbered by element in the order of the structure's list, and are given only where an element's atoms differ by 0.05 e or more.", "A Bader charge is not an oxidation state: in a salt it's usually smaller, and in an alloy it also counts how the atoms share the space.", "Our own script averages the atoms' charges, and gives any maximum of the density on a bond between two like atoms of a non-metal or metalloid to those atoms.", "The values leave out spin–orbit coupling.", "The remaining notes are on the crystal's structure and ground state.", "Nearly all the compounds of Ra from which the hull is built are copies of like elements' compounds, so a missing competing phase is likelier than usual.", "r²SCAN+rVV10 puts Cu's and Ag's filled d levels too high, so such a compound's gap is typically 0.6 to 1.1 eV too narrow, and can close.", "With spin–orbit coupling a gap in r²SCAN+rVV10 is usually too narrow, so it needn't be nearer the real one than the gap without."], "values": {"mean_charges_e": {"Ag": 0.01, "Ra": 1.46, "La": 1.74, "Te": -1.07}, "charges_of_unlike_sites_e": {"Te1": -1.01, "Te2": -1.1}, "mean_basin_volumes_Å3": {"Ag": 23.2, "Ra": 32.9, "La": 23.1, "Te": 44.0}}, "structure": {"cell": {"a": 4.659, "b": 15.306, "c": 11.846}, "sites": [["Ag", "4c", 0, 0.4688, 0.25], ["Ra", "4c", 0, 0.7513, 0.25], ["La", "4a", 0, 0, 0], ["Te", "4c", 0, 0.0766, 0.25], ["Te", "8f", 0, 0.3596, 0.0584]], "relaxed_in": "r²SCAN+rVV10", "starting_structure": "a guess, made by putting other elements into another crystal's structure, with its cell estimated from like compounds, by learned potentials and a fit to DFT's volumes"}, "ground_state": {"method": "r²SCAN+rVV10", "program": "our DFT code", "energy_above_hull_meV_per_atom": 0, "magnetic_order": "none"}, "run_times": {"this_property": ["Our DFT code, r²SCAN+rVV10 single point with Bader charges (12 atoms, 96 k-points): 98 s on 4 vCPUs (Intel Xeon)."]}}